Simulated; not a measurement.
{"formula": "CaCrH5", "space_group": "Pnma", "property": "magnetic ground state among collinear orders", "method": {"name": "r²SCAN", "program": "dft", "known_error": "On insulators without a U in our tests, it told rightly whether a magnet has a net moment or is an antiferromagnet in 124 of 135, missed measured ordered moments by 0.4 μB on average, and gave an order to 9 of 22 that really have none. Its competing phases and elements may have used any of our builds. Put on one zero, their energies agreed within 0.13 meV per atom in nine of ten, but about one magnetic run in fifty ended in another state."}, "notes": ["The moments are spins alone, and a site's is that within a sphere whose radius is about 0.4 of its atom's shortest bond."], "caution": "Some of these results are doubtful; see the notes after them.", "values": {"magnetic_order": "antiferromagnetic", "kind_of_order_is_decided_in_this_method": true, "net_moment_μB_per_formula_unit": 0.0, "site_moments_μB": {"Cr": [2.0, -2.0]}, "list_of_orders": [{"order": "the ground state's order (spins opposed in none of the Cr–Cr pairs at 2.88 Å, all at 4.72 Å and half at 5.10 Å)", "energy_meV_per_magnetic_atom": -21}, {"order": "parallel spins", "energy_meV_per_magnetic_atom": 0}, {"order": "spins opposed in none of the Cr–Cr pairs at 2.88 Å, none at 4.72 Å and all at 5.10 Å", "energy_meV_per_magnetic_atom": 0.0}, {"order": "spins opposed in half of the Cr–Cr pairs at 2.88 Å, none at 4.72 Å and half at 5.10 Å", "energy_meV_per_magnetic_atom": 43}, {"order": "spins opposed in all of the Cr–Cr pairs at 2.88 Å, none at 4.72 Å and all at 5.10 Å", "energy_meV_per_magnetic_atom": 82}]}, "structure": {"cell": {"a": 4.446, "b": 4.719, "c": 11.822}, "sites": [["Ca", "4c", 0.2366, 0.25, 0.0985], ["Cr", "4c", 0.221, 0.25, 0.8281], ["H", "4c", 0.4118, 0.25, 0.5924], ["H", "8d", 0.0004, 0.5201, 0.2523], ["H", "8d", 0.1928, 0.4988, 0.4258]], "relaxed_in": "r²SCAN", "starting_structure": "a guess, made by putting other elements into another crystal's structure, and relaxing or resizing it with learned potentials"}, "ground_state": {"method": "r²SCAN", "program": "dft", "energy_above_hull_meV_per_atom": 0}, "notes_on_the_results": {"notes": ["By their coarse meshes of k-points, the list's energies can be several meV off.", "Spins are parallel out to 4.45 Å, and opposed in all of the Cr–Cr pairs at 4.72 Å and in half at 5.09 Å. The spins form (010) layers 2.4 Å apart, two up and two down.", "This is the lowest state found from 16 collinear starts. The list's distances and energies, per Cr, are from rougher runs with fewer k-points, on the structure relaxed from parallel spins. With the two compared states relaxed and with the full k-points, this state lies 22 meV per Cr below parallel spins. The list leaves out further states, from +65 up.", "Calculated moments can open a gap as narrow as this crystal's in one that is really a metal, as r²SCAN's do in TaSe₂, though a real gap may also be wider."]}}